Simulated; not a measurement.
{"film": "amorphous In–Ga–Zn oxide (In:Ga:Zn = 3:1:1)", "defect": "one H in an oxygen vacancy", "series": "Single H atoms in oxygen vacancies in amorphous In–Ga–Zn oxide (In:Ga:Zn = 3:1:1), from site to site", "method": "Plane-wave PAW DFT in our DFT code, at the one k-point (¼, ¼, ¼) and at the film's own fixed lattice. r²SCAN found the structures, with the middle of a smooth cutoff at 330 eV in the searches and then at 540 eV. HSE06, DD-PBE0 and HISS are single points at those structures, at 510 eV. DD-PBE0 has 1/ε∞ = 0.26 of exact exchange, by the film's calculated ε∞, and HISS is a double range-separated hybrid. An even number of electrons was relaxed without spin, and then tested for a lower magnetic state in r²SCAN, but in the hybrids only at saddles with a narrow gap. \"HSE06, relaxed\" is no single point, but has each structure converged again in HSE06. At each charge DFT relaxed starting structures about the site, and for a full shell that stayed there a learned potential proposed more. The lowest form at the site was taken, which needn't be the lowest in the cell. Where hops were searched, it then settled, step by step, into any lower minimum that it reaches with its electrons kept, either over less than 0.2 eV or, if that minimum is no hop away, by a way no higher than its lowest hop. Values are for the settled form unless they say otherwise. Only forms with the H on metal were searched, and a hydroxyl beside trapped electrons may lie lower. Further electrons count as the defect's if a metal within 4.2 Å of the H has a good share of them, so their trap may be a new bond beside it. Some starts at −1 moved metals or an O by 1 to 3 Å to make room for one, and how fast such a form arises is unknown. The learned potential followed up only the first round of those starts, and only where that gave a new or lower form. A hop moves an O or H by over 1.5 Å to another site, or changes what an H is bonded to. It keeps any trapped electrons at every minimum and saddle on its way, and in r²SCAN has a barrier back of at least 0.15 eV. Its barrier is r²SCAN's highest saddle over the start, with no zero-point energy or correction for images. Where it has several, those within 0.1 eV of that one were tested too, and some lower ones, as where its prefactor is large. Its rate adds the waiting time over any of them that lengthens the wait by a quarter or more in some method. An untested one may still be the slowest. A rate is along that one way, and counts no time in any minimum but the start. A hop's end may fall further. A single hop may be undone, so these aren't the activation energies of diffusion. Climbing-image nudged elastic bands (NEBs) ran towards the likeliest neighbouring minima. A saddle was sought at each hump, and any that converged was relaxed down both sides, until saddles, or NEBs with no hump, joined the two ends, or a few rounds had run. The lowest hops found are given, with each sort of end in turn. Rates are from harmonic transition-state theory with quantum modes and no thermal expansion, times Skodje and Truhlar's tunnelling factor for a parabolic barrier. A prefactor is one saddle's rate divided by exp(−barrier/kT), so it includes the zero-point energy, which the barrier leaves out. Every method's rate has r²SCAN's prefactor, in which any other mode within 15 cm⁻¹ of zero counts as 15. The modes are the whole cell's, at the lower cutoff. Structures and charges are r²SCAN's. In, Ga and Zn count as bonded to O within 2.65, 2.35 and 2.5 Å, and to H within 2.45, 2.2 and 2.25. A bond to O is broken or made if it passes that by 0.15 Å on both sides. Coordinates are in Å from the O, the vacant site, the H or the middle of two H.", "film's_making": "The film is modelled by 8 cubic, periodic and stoichiometric cells of 168 atoms, with no surface and no hydrogen of their own. A learned potential cooled each from a melt, at 10 K/ps from 1,900 to 700 K, at no pressure. r²SCAN relaxed the cells to zero pressure, though a cube keeps a shear stress of about 1 GPa, and aged them: it put a vacancy (neutral, and +2) or a proton at each O, or a hydride beside each metal atom, relaxed, undid that and relaxed again, and kept any form that was over 0.04 eV lower with no O–O or metal–metal bond. A wider search can still find lower ones. A sputtered or ALD film isn't made so, and its structure may differ.", "known_errors": "At 34 sites r²SCAN's search was repeated with twice the effort and another seed. Of their 50 lowest barriers, 37 stayed within 0.05 eV. The rest moved by a median of 24%, and three several-fold, mostly as the defect began in another form. At the full cutoff and with opposite finite differences, 12 hops' r²SCAN prefactors moved by 0.08 of a decade (root mean square; 20%), but the harmonic approximation itself wasn't tested. Converged again in cells eight times as large, in r²SCAN at the lower cutoff, 61 barriers moved by 0.10 eV (root mean square; 12% of their mean), and most where the defect rearranges the film widely. Nine more had saddles whose filled level lay over r²SCAN's conduction edge or within 0.3 eV of it, and at least four of those ionised. Even with their electrons kept at the defect, the nine fell by 25% on average (17% in HSE06 at those structures), and two by over 75%. At the same structures, 31 r²SCAN barriers differed in VASP by 0.05 eV (root mean square; 6%). Against the RPA at the same structures, 36 barriers of defects with H were on average 12% lower in r²SCAN, and 7 to 8% in HSE06 and DD-PBE0, while HISS's scattered by 12%. For 24 of bare vacancies, the root mean square difference was 5% in HSE06 and DD-PBE0, 10% in r²SCAN and 14% in HISS.", "lab_check": "We found no measured barrier or rate that is known to be this defect's, so these values are unchecked. Models of films' anneals and transistors' drift that were built on like calculations have missed their tests against measurements.", "cell": {"atoms": "In42 Ga14 Zn14 O98", "side_Å": 13.0, "film's_density_g/cm³": 6.27}, "site": "cell 3, site 118 (In2Zn2), an O that was chosen at random, apart from its cell's others, but its defect then led to a lower form of the cell, in which it needn't be a typical one", "charges": [{"charge": "+1", "start": {"vacant_O_site_in_the_perfect_film": {"its_metals_(and_how_many_O_each_has)": "Zn at 1.96 Å (5 O), In at 2.13 Å (5 O), In at 2.23 Å (6 O), Zn at 2.41 Å (5 O)", "Bader_charge_e": -1.29, "electron's_potential_energy_over_the_mean_at_O_eV": 0.55}, "hydrogen_is": "H on metal", "hydrogen": [{"nearest_O_Å": 2.809, "its_metals": "Zn at 1.86 Å (4 O), In at 1.97 Å (4 O)", "Bader_charge_e": -0.46}]}, "search": "36 relaxations at neighbouring places, 15 NEBs and 20 saddles", "ionising": "It can give electrons to the conduction band, as it becomes a hydroxyl. In r²SCAN the lowest such way found has its top 1.48 eV over the start. That is only an upper bound, and has no rate, since the band lies well over its true edge at this k-point. That way is lower than any hop that was found at this charge, so in r²SCAN it would probably ionise first.", "hops": [{"hop": "from H on metal to a hydroxyl", "saddles_on_the_way": 1, "H_moves_Å": [1.58], "film's_change": {"furthest_move": "O by 0.32 Å"}, "saddle": {"its_unstable_mode_moves_most": "H", "hydrogen": [{"nearest_O_Å": 1.279, "next_O_Å": 2.71, "between_those_O_Å": 3.1, "nearest_O's_metals": "Ga at 1.95 Å (4 O), Ga at 1.97 Å (4 O), Ga at 2.07 Å (4 O)", "Bader_charge_e": 0.13}], "atoms_within_3.5_Å_of_the_moving_H_xyz": "H 0.00 0.00 0.00; O 0.60 1.13 -0.08; In -1.95 -0.90 0.07; Ga -0.32 1.62 1.71; Ga 0.32 1.32 -2.00; Zn 1.55 -1.11 1.72; O -2.00 0.88 1.60; O 0.94 0.64 2.56; O -1.45 1.03 -2.18; Ga 2.50 1.36 0.37; O 1.18 -0.07 -2.77; O 3.17 -0.18 1.09", "imaginary_wavenumber_cm⁻¹": 1340}, "end": {"hydrogen_is": "a hydroxyl", "hydrogen": [{"nearest_O_Å": 1.003, "next_O_Å": 2.7, "between_those_O_Å": 2.74, "nearest_O's_metals": "Ga at 2.00 Å (4 O), Ga at 2.01 Å (4 O), Ga at 2.19 Å (4 O)", "Bader_charge_e": 0.49}], "trapped_electrons": {"of_the_highest_filled_level": "In with 4 O has 20% (and gains 0.69 e), Zn with 4 O has 4% (and gains 0.10 e)", "closest_of_those_metals": "In–Zn at 3.95 Å, against 3.76 in the perfect film"}}, "end_over_the_start_eV": {"r²SCAN": 1.37, "HSE06": 1.39, "DD-PBE0": 1.45, "HISS": 1.71, "HSE06, relaxed": 1.37}, "barrier_eV": {"r²SCAN": 1.61, "HSE06": 1.65, "DD-PBE0": 1.67, "HISS": 1.89, "HSE06, relaxed": 1.65}, "barrier's_range_across_methods": {"eV": 0.28, "percent_of_their_mean": 17}, "zero-point_change_eV": -0.06, "rates": {"100 °C": {"prefactor_THz": 360.0, "log10_of_the_rate_per_second": {"r²SCAN": -7.2, "HSE06": -7.7, "DD-PBE0": -8.1, "HISS": -11.0, "HSE06, relaxed": -7.8}, "range_in_decades": 3.8, "H's_rate_over_D's": 2.7}, "250 °C": {"prefactor_THz": 160.0, "log10_of_the_rate_per_second": {"r²SCAN": -1.3, "HSE06": -1.7, "DD-PBE0": -1.9, "HISS": -4.0, "HSE06, relaxed": -1.7}, "range_in_decades": 2.7, "H's_rate_over_D's": 1.9}, "400 °C": {"prefactor_THz": 120.0, "log10_of_the_rate_per_second": {"r²SCAN": 2.0, "HSE06": 1.7, "DD-PBE0": 1.5, "HISS": -0.1, "HSE06, relaxed": 1.7}, "range_in_decades": 2.1, "H's_rate_over_D's": 1.7}}, "notes": ["At the end, in r²SCAN, the highest filled level lies over the conduction edge or within 0.3 eV of it, so in a larger cell the band may take its electrons."]}, {"hop": "from H on metal to a hydroxyl", "saddles_on_the_way": 1, "H_moves_Å": [2.09], "film's_change": {"furthest_move": "In by 0.69 Å", "move_over_0.5_Å": "1 In", "bonds_broken": "2 In–O"}, "saddle": {"its_unstable_mode_moves_most": "H", "hydrogen": [{"nearest_O_Å": 1.484, "its_metals": "In at 1.74 Å (3 O)", "Bader_charge_e": 0.01}], "atoms_within_3.5_Å_of_the_moving_H_xyz": "H 0.00 0.00 0.00; O -0.48 1.09 0.88; In -0.74 -0.81 -1.36; Ga 1.23 1.79 0.81; O -1.02 -1.79 1.60; O 2.13 1.51 -0.87; In -1.40 0.10 2.55; In -2.35 1.79 -0.06; O -2.73 -0.03 -1.20; O 2.43 0.79 1.74; O -0.06 1.01 -2.94; Zn 0.60 -2.83 1.45; Zn 3.07 -0.94 0.94; Ga 1.73 1.39 -2.69", "imaginary_wavenumber_cm⁻¹": 962}, "end": {"hydrogen_is": "a hydroxyl", "hydrogen": [{"nearest_O_Å": 0.993, "next_O_Å": 2.38, "between_those_O_Å": 2.94, "nearest_O's_metals": "Ga at 1.91 Å (4 O), In at 2.24 Å (6 O), In at 2.37 Å (6 O)", "Bader_charge_e": 0.5}], "trapped_electrons": {"of_the_highest_filled_level": "In with 3 O has 29% (and gains 0.96 e)"}}, "end_over_the_start_eV": {"r²SCAN": 1.13, "HSE06": 1.04, "DD-PBE0": 1.06, "HISS": 1.18, "HSE06, relaxed": 1.03}, "barrier_eV": {"r²SCAN": 1.72, "HSE06": 1.71, "DD-PBE0": 1.72, "HISS": 1.83, "HSE06, relaxed": 1.72}, "barrier's_range_across_methods": {"eV": 0.12, "percent_of_their_mean": 7}, "zero-point_change_eV": -0.01, "rates": {"100 °C": {"prefactor_THz": 28.0, "log10_of_the_rate_per_second": {"r²SCAN": -9.8, "HSE06": -9.6, "DD-PBE0": -9.8, "HISS": -11.3, "HSE06, relaxed": -9.8}, "range_in_decades": 1.7, "H's_rate_over_D's": 1.8}, "250 °C": {"prefactor_THz": 22.0, "log10_of_the_rate_per_second": {"r²SCAN": -3.2, "HSE06": -3.1, "DD-PBE0": -3.3, "HISS": -4.3, "HSE06, relaxed": -3.2}, "range_in_decades": 1.2, "H's_rate_over_D's": 1.5}, "400 °C": {"prefactor_THz": 21.0, "log10_of_the_rate_per_second": {"r²SCAN": 0.4, "HSE06": 0.5, "DD-PBE0": 0.4, "HISS": -0.4, "HSE06, relaxed": 0.4}, "range_in_decades": 0.9, "H's_rate_over_D's": 1.4}}}, {"hop": "H moves among the metals", "saddles_on_the_way": 1, "H_moves_Å": [3.86], "film's_change": {"furthest_move": "O by 0.74 Å", "move_over_0.5_Å": "1 O and 1 In"}, "saddle": {"its_unstable_mode_moves_most": "H", "hydrogen": [{"nearest_O_Å": 2.315, "its_metals": "In at 1.75 Å (3 O)", "Bader_charge_e": -0.38}], "atoms_within_3.5_Å_of_the_moving_H_xyz": "H 0.00 0.00 0.00; In 0.31 1.44 -0.94; Ga -0.88 -0.80 1.92; O 0.49 0.35 2.23; O 0.84 0.15 -2.43; O -0.29 -2.35 1.10; Zn 1.98 -0.67 1.58; O -2.47 -0.28 1.20; O 2.30 -1.56 -0.21; Ga 1.60 -1.44 -1.91; O -1.54 2.33 -1.15; O 0.82 2.95 0.55; In -3.01 1.61 0.43", "imaginary_wavenumber_cm⁻¹": 92}, "end": {"hydrogen_is": "H on metal", "hydrogen": [{"nearest_O_Å": 2.498, "its_metals": "In at 1.77 Å (4 O)", "Bader_charge_e": -0.38}]}, "end_over_the_start_eV": {"r²SCAN": 1.51, "HSE06": 1.36, "DD-PBE0": 1.36, "HISS": 1.26, "HSE06, relaxed": 1.38}, "barrier_eV": {"r²SCAN": 1.86, "HSE06": 1.75, "DD-PBE0": 1.75, "HISS": 1.67}, "barrier's_range_across_methods": {"eV": 0.19, "percent_of_their_mean": 11}, "zero-point_change_eV": 0.06, "rates": {"100 °C": {"prefactor_THz": 0.8, "log10_of_the_rate_per_second": {"r²SCAN": -13.2, "HSE06": -11.8, "DD-PBE0": -11.7, "HISS": -10.6}, "range_in_decades": 2.6, "H's_rate_over_D's": 0.8}, "250 °C": {"prefactor_THz": 1.2, "log10_of_the_rate_per_second": {"r²SCAN": -5.8, "HSE06": -4.8, "DD-PBE0": -4.7, "HISS": -4.0}, "range_in_decades": 1.9, "H's_rate_over_D's": 0.9}, "400 °C": {"prefactor_THz": 1.5, "log10_of_the_rate_per_second": {"r²SCAN": -1.7, "HSE06": -0.9, "DD-PBE0": -0.9, "HISS": -0.3}, "range_in_decades": 1.5, "H's_rate_over_D's": 0.9}}, "notes": ["At the saddle, relaxing in HSE06 led to another structure, with a move of 0.6 Å, so that has no value."]}]}], "note_on_the_runs": "A run of rough relaxations has up to four, with the time of all and the steps of the longest.", "run_times": ["rough r²SCAN relaxations of a search, in our DFT code, 32 runs (168 atoms): 348 to 1,012 s each on 8 vCPUs (AMD EPYC).", "rough r²SCAN bands, with their saddles and descents, in our DFT code, 38 runs (168 atoms): 245 to 2,002 s each on 8 vCPUs (AMD EPYC).", "r²SCAN saddle search and single point, in our DFT code, 4 runs (168 atoms): 269 to 354 s each on 8 vCPUs (AMD EPYC).", "single points in HSE06, DD-PBE0, HISS, with the search for lower states, in our DFT code, 6 runs (168 atoms): 37 to 93 s each on one H200.", "HSE06 saddle search and single point, in our DFT code, 3 runs (168 atoms): 33 to 56 s each on one H200.", "r²SCAN relaxation and single point, in our DFT code, 3 runs (168 atoms): 202 to 290 s each on 8 vCPUs (AMD EPYC).", "HSE06 relaxation and single point, in our DFT code, 3 runs (168 atoms): 22 to 27 s each on one H200.", "the whole cell's rough r²SCAN force constants, by finite differences, in our DFT code, 4 runs (168 atoms): 166 to 196 s each on one H200."]}